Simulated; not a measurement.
{"material": "amorphous Ge₁₈Sb₉Se₇₃", "family": "chalcogenide glasses", "design": {"Ge": 18, "As": 0, "Sb": 9, "Si": 0, "Ga": 0, "chalcogens": {"Se": 100}}, "nominal_atomic_percent": {"Ge": 18, "Sb": 9, "Se": 73.0}, "method": "One small cell of this glass, which a learned potential quenched from the melt. r²SCAN-D3 in the DFT code relaxed the atoms without spin, in a cell whose volume the potential had set, and HSE06 was run on the result. A gap lies between a cell's highest filled and lowest empty levels at Γ. The gap without tail states leaves about four orbitals per hundred atoms out of each band. The formation energy is from the elements' crystals, with no correction. The quench is many orders of magnitude faster than any real melt's, and the glass has no hydrogen or pores, so a deposited film may be denser or lighter. This composition may crystallise or unmix when it is really melted. In tests r²SCAN-D3 lowered the potential's resting cells by 20 to 75 meV/atom, so the potential's structures are approximate.", "check_against_measurements": "None of these values has been checked against measurements.", "atoms_in_the_cell": {"Ge": 14, "Sb": 8, "Se": 59}, "shows_crystalline_order": false, "formation_energy_ev_per_atom": -0.132, "relaxation": {"converged": true, "steps": 21, "energy_change_ev": -1.667, "largest_force_left_ev_per_angstrom": 0.058}, "structure_from_the_learned_potential": {"cubic_cell_side_angstrom": 13.72, "positions_angstrom": {"Ge": [[12.385, 9.104, 10.69], [7.022, 9.937, 2.455], [9.936, 9.833, 1.523], [7.529, 12.596, 5.067], [12.289, 0.994, 11.067], [1.548, 1.745, 10.56], [3.31, 11.902, 0.898], [11.207, 3.714, 6.401], [3.36, 4.644, 11.302], [7.161, 10.434, 8.203], [3.814, 6.15, 6.723], [8.28, 2.18, 5.146], [4.72, 7.689, 10.026], [9.134, 1.673, 12.443]], "Sb": [[7.088, 0.118, 9.714], [0.277, 11.915, 4.519], [4.17, 5.344, 3.506], [13.039, 8.576, 0.871], [8.806, 7.707, 10.415], [1.393, 1.123, 1.96], [3.559, 8.593, 0.74], [0.015, 3.87, 4.22]], "Se": [[10.747, 4.743, 12.717], [8.067, 11.0, 0.593], [8.957, 9.086, 3.556], [8.679, 11.828, 7.003], [4.82, 13.667, 1.287], [4.988, 10.187, 7.232], [3.716, 9.686, 9.141], [10.585, 7.966, 0.235], [6.594, 4.35, 3.063], [11.763, 6.816, 8.046], [6.935, 11.336, 10.377], [6.384, 0.867, 5.7], [4.187, 10.565, 12.884], [8.172, 8.306, 7.974], [12.052, 12.166, 6.234], [0.065, 2.372, 12.319], [5.916, 7.973, 1.639], [11.572, 12.822, 12.29], [12.478, 6.745, 10.305], [3.529, 0.461, 3.354], [1.008, 6.349, 3.778], [11.241, 4.576, 4.197], [12.118, 10.007, 7.151], [5.707, 4.254, 11.381], [12.309, 4.776, 0.796], [8.861, 1.53, 2.92], [2.244, 3.709, 9.413], [10.136, 5.129, 7.994], [1.142, 12.753, 0.445], [13.536, 3.532, 6.781], [6.495, 8.212, 11.554], [0.244, 6.1, 13.579], [3.606, 4.018, 5.678], [10.532, 0.429, 0.239], [9.323, 13.014, 3.523], [7.584, 4.459, 5.202], [4.697, 7.442, 4.961], [11.945, 10.956, 1.906], [0.664, 7.742, 5.625], [5.345, 5.925, 8.539], [10.163, 9.924, 10.818], [2.609, 0.89, 5.814], [10.252, 1.995, 10.352], [13.594, 10.24, 8.96], [3.009, 3.721, 13.502], [10.086, 1.626, 6.591], [5.866, 11.142, 4.165], [0.035, 0.421, 9.283], [8.799, 3.765, 13.573], [5.398, 3.706, 13.697], [2.865, 6.967, 11.37], [2.093, 12.453, 6.369], [3.523, 0.561, 11.252], [1.645, 6.77, 7.541], [7.041, 0.594, 12.278], [4.525, 0.384, 9.136], [0.104, 9.788, 12.436], [2.922, 10.288, 2.62], [13.241, 0.553, 3.66]]}}, "structure_relaxed_by_dft": {"cubic_cell_side_angstrom": 13.72, "positions_angstrom": {"Ge": [[12.424, 8.848, 10.7], [7.081, 9.762, 2.603], [9.984, 9.684, 1.63], [7.434, 12.588, 4.951], [12.392, 0.865, 10.908], [1.606, 1.768, 10.575], [3.07, 12.007, 1.464], [11.182, 3.82, 6.257], [3.349, 4.749, 11.48], [7.183, 10.495, 8.095], [4.019, 6.092, 6.794], [8.229, 2.215, 4.987], [4.973, 7.627, 10.028], [9.291, 1.547, 12.362]], "Sb": [[7.082, 0.183, 9.653], [13.475, 11.911, 4.571], [4.316, 5.317, 3.512], [13.145, 8.616, 0.908], [8.923, 7.588, 10.193], [0.454, 1.303, 1.662], [3.606, 8.742, 0.832], [13.7, 4.208, 4.106]], "Se": [[10.922, 4.618, 12.738], [8.051, 10.721, 0.673], [9.005, 9.004, 3.715], [8.658, 11.835, 6.818], [4.429, 0.083, 2.337], [4.98, 10.185, 7.169], [3.987, 9.653, 9.207], [10.745, 7.758, 0.506], [6.668, 4.352, 2.881], [11.807, 6.799, 8.149], [7.107, 11.38, 10.281], [6.326, 0.881, 5.575], [4.383, 10.993, 13.498], [8.097, 8.332, 7.874], [12.13, 12.452, 6.715], [0.025, 2.269, 12.284], [5.833, 7.87, 1.814], [11.804, 12.673, 12.195], [12.64, 6.481, 10.381], [2.92, 1.687, 3.057], [1.122, 6.589, 3.901], [11.158, 4.711, 4.061], [11.736, 10.217, 7.294], [5.58, 4.005, 11.584], [12.485, 4.557, 0.883], [8.721, 1.426, 2.774], [2.148, 3.864, 9.625], [10.165, 5.129, 7.958], [1.167, 12.898, 0.405], [13.514, 3.623, 6.606], [6.73, 8.023, 11.574], [0.25, 5.972, 13.514], [3.912, 3.97, 5.729], [10.812, 0.348, 0.073], [9.334, 13.044, 3.593], [7.733, 4.512, 5.002], [4.914, 7.358, 5.015], [11.893, 10.983, 1.757], [0.889, 7.883, 5.834], [5.484, 5.753, 8.659], [10.226, 9.737, 10.863], [2.417, 1.071, 5.383], [10.314, 1.843, 10.243], [13.537, 9.711, 8.718], [2.817, 4.196, 0.034], [9.972, 1.78, 6.526], [5.76, 11.113, 4.062], [0.141, 0.603, 9.07], [8.937, 3.665, 13.416], [5.014, 3.09, 0.008], [3.016, 7.091, 11.31], [2.281, 12.512, 5.3], [3.403, 0.367, 11.229], [1.879, 6.723, 7.619], [7.13, 0.574, 12.232], [4.53, 0.516, 9.145], [0.192, 9.659, 12.337], [2.619, 10.136, 2.842], [12.823, 0.549, 3.719]]}}, "run_times": ["a learned potential's quench at 0.5 K/ps in LAMMPS, 4 melts to a run, 4 runs (400 atoms): 6,714 to 7,541 s each on 4 vCPUs (AMD EPYC).", "a learned potential's quench of 6 small cells in LAMMPS (81 atoms): 173 s on 4 vCPUs (Intel Xeon).", "r²SCAN-D3 relaxation, 6 runs (79 to 81 atoms): 174 to 942 s each on 16 vCPUs (AMD EPYC, Intel Xeon).", "r²SCAN-D3 single point, 6 runs (79 to 81 atoms): 16 to 29 s each on 16 vCPUs (AMD EPYC, Intel Xeon).", "HSE06 single point, 6 runs (79 to 81 atoms): 31 to 87 s each on 16 vCPUs (AMD EPYC, Intel Xeon)."]}